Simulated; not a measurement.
{"subject": "Diffusion of Cl along the coincidence interface of Cu(111) with Ru(0001)", "series": ["Solutes and the host's own atoms diffusing along the coincidence interface of Cu(111) with Ru(0001), in which the moving element changes", "Diffusion of Cl along interfaces of Cu (fcc), in which the liner or cap changes"], "method": "Plane-wave PAW r²SCAN, at a cutoff of 450 eV, with no spin–orbit coupling, zero-point energy, tunnelling or entropy. The periodic cell has 417 sites and one defect, 15.8 Å from its images. Its size is fixed, as are the atoms at its second interface, 14.7 Å away through the Cu and 8.7 Å on the other side. The perfect crystal's cell has 108 sites, and meshes that are about as dense. A learned potential proposed the defect's forms and the hops between them, some of several atoms at once, from 4.5 Å into the Cu, where heights are negative, to 1.0 Å beyond the interface. The guest wasn't tried on the sites of the Ru or inside that, where it may lie lower. An optimiser of ours then relaxed on r²SCAN's forces the forms that might be lowest, and the forms and saddles of the lowest routes, aiming at 0.03 eV/Å, on 2 k-points and with a Gaussian smearing of 0.25 eV. Those runs had no spin. It passed by those of the host's hops that the potential, corrected by the case's DFT results, put about 0.3 eV or more under their route's top. Hops in which atoms pass from site to site in a ring round the cell were left out. Each relaxed hop was traced from end to end, in steps that move no atom by more than about 1 Å, so a short one may have no points but its ends and its top. No frequencies were calculated. Each energy is a single point on 12 k-points, with a search for lower electronic states, extrapolated from a smearing of 0.15 eV. There the program solves a few k-points and interpolates to the rest, and the search's trials take a coarser mesh. The other methods are such single points on r²SCAN's deciding structures, on 12 k-points, scaled to their own volume of Cu: PBEsol (390 eV, lengths × 0.9964) and RPBE (390 eV, lengths × 1.0269). Lengths, charges and moments are r²SCAN's. A route is a chain of hops that carries Cl on without end, at least partly along the named direction, and its migration barrier is its highest point over that defect's lowest form. A guest and its vacancy or extra atom travel together, within about half the cell's width, so routes on which they part are left out. Each activation energy counts from the lowest state in its own cell, so where the interface binds the mover it can have a higher one than the crystal and still carry more. An activation energy adds the cost of forming that defect from the lowest state of Cl in the same cell, with the host's atoms taken from or given to the perfect crystal.", "known_errors": "In random cases without a gap, a second search, twice as hard and on another potential, changed the easiest direction's value by 0.03 eV on average (2% of the mean value), and by over 0.1 eV in 4 of 32, and the other direction's by 0.02 eV on average (1% of the mean value), and by over 0.1 eV in 3 of 32. In tests, mostly of metals' grain boundaries, a new search in a cell of about twice the area changed the easiest direction's value by 0.15 eV on average (8% of the mean value), and by over 0.1 eV in 7 of 12, and the other direction's by 0.13 eV on average (6% of the mean value), and by over 0.1 eV in 3 of 11. One ordered boundary or interface at 0 K isn't a real one, which is more disordered and has many routes.", "lab_check": "This sort missed its lab check, of activation energies along wires' interfaces. Differences between liners or caps were off by 0.39 eV, or 128% of their measured size. Real liners and caps are often amorphous, and ours are crystals.", "clean_interface": {"method": "r²SCAN", "surface_cells_of_wire_and_partner": [13, 12], "angle_between_their_shortest_lattice_vectors_deg": 16.1, "wire_strain_percent": 0, "partner_principal_strains_percent": [-2.7, -2.7], "wire_thickness_A": 14.7, "partner_thickness_A": 8.7, "wire_atoms_in_a_full_layer": 13, "wire_atoms_added_at_the_interface": 0, "wires_outer_layers": [{"atoms": 13, "spacing_from_the_partners_first_layer_A": 2.29}], "pairs_across_the_interface": {"Cu-Ru": {"shortest_A": 2.47, "within_3.34_A": {"pairs_per_nm2": 58.4, "mean_A": 2.85}}}, "work_of_separation_J_m2": 3.27, "work_of_parting_one_layer_within_the_wire_J_m2": 3.22, "found_by": "learned potentials' searches over translations and the number of the wire's atoms, with the lowest forms relaxed in r²SCAN. The orientation and termination were chosen, and the interface was kept sharp."}, "doubts": ["This cell has three times the area of our usual one for this interface, in which a defect can join its own image, so other movers' values in that one aren't strictly comparable."], "in_the_perfect_crystal": [{"defect": "Cl on a site", "searched": {"PET-MAD": {"starts": 5, "forms": 1}, "r²SCAN": {"forms": 1}}, "forms": [{"form": "A", "Cl": {"neighbours_A": {"Cu": [2.6, 2.6, 2.6, 2.61, 2.61, 2.61, 2.61, 2.62, 2.62, 2.62, 2.62, 2.62]}, "next_atom_beyond_those_A": 3.58, "Voronoi_volume_A3": 12.6, "from_the_nearest_Cu_site_A": 0.01, "Bader_charge_e": -0.61}, "over_the_lowest_form_eV": {"r²SCAN": 0.0}}], "lowest_form_over_the_lowest_state_of_Cl_here_eV": {"r²SCAN": 0.0, "PBEsol": 0.0, "RPBE": 0.0}}, {"defect": "Cl in place of Cu, with one Cu vacancy", "searched": {"PET-MAD": {"starts": 20, "forms": 5, "paths": 17}, "r²SCAN": {"forms": 2, "paths": 1, "further_tops_looked_at": 3}}, "forms": [{"form": "A", "Cl": {"neighbours_A": {"Cu": [2.33, 2.33, 2.33, 2.33]}, "next_atom_beyond_those_A": 2.82, "Voronoi_volume_A3": 15.1, "from_the_nearest_Cu_site_A": 1.17, "Bader_charge_e": -0.59}, "emptiest_Cu_site_before_it_was_emptied": {"neighbours_A": {"Cu": [2.53, 2.53, 2.53, 2.53, 2.53, 2.53, 2.53, 2.53, 2.53, 2.53, 2.53, 2.53]}, "next_atom_beyond_those_A": 3.58, "Voronoi_volume_A3": 11.4}, "nearest_atom_to_that_site_now_A": 1.36, "Cl_to_that_A": 1.36, "over_the_lowest_form_eV": {"r²SCAN": 0.0}}, {"form": "B", "Cl": {"neighbours_A": {"Cu": [2.58, 2.58, 2.59, 2.59, 2.6, 2.6, 2.61, 2.62, 2.63, 2.63, 2.67, 2.68]}, "next_atom_beyond_those_A": 3.56, "Voronoi_volume_A3": 12.6, "from_the_nearest_Cu_site_A": 0.04, "Bader_charge_e": -0.61}, "emptiest_Cu_site_before_it_was_emptied": {"neighbours_A": {"Cu": [2.53, 2.53, 2.53, 2.53, 2.53, 2.53, 2.53, 2.53, 2.53, 2.53, 2.53, 2.53]}, "next_atom_beyond_those_A": 3.58, "Voronoi_volume_A3": 11.4}, "nearest_atom_to_that_site_now_A": 2.43, "Cl_to_that_A": 4.42, "over_the_lowest_form_eV": {"r²SCAN": 0.86}}], "lowest_form_over_the_lowest_state_of_Cl_here_eV": {"r²SCAN": 0.28, "PBEsol": 0.47, "RPBE": 0.24}, "main_hops": [{"hop": 1, "between_forms": ["A", "B"], "atoms_that_move_A": [["Cu", 2.44], ["Cl", 1.21]], "Cl_at_the_top": {"neighbours_A": {"Cu": [2.37, 2.4, 2.42, 2.52, 2.59, 2.71, 2.75, 2.82, 2.86, 2.86, 2.94]}, "next_atom_beyond_those_A": 3.04, "Voronoi_volume_A3": 13.3, "Bader_charge_e": -0.6}, "top_over_its_two_ends_eV": {"r²SCAN": [1.16, 0.3]}, "top_over_the_lowest_form_eV": {"r²SCAN": 1.16}}], "lowest_route_in_any_direction": {"hops_in_a_repeat": 7, "repeat_A": 2.53, "highest_hop": 1, "migration_barrier_eV": {"r²SCAN": 1.16, "PBEsol": 1.12, "RPBE": 1.01}}}, {"defect": "Cl as an interstitial, or on a site beside an interstitial Cu atom", "not_calculated": "The learned potential put this defect's forms, and any routes that it found, over 1 eV above another's."}], "at_the_interface": [{"defect": "Cl on a site", "searched": {"PET-MAD": {"starts": 26, "forms": 10}, "r²SCAN": {"forms": 2}}, "forms": [{"form": "A", "Cl": {"height_A": -1.22, "neighbours_A": {"Ru": [2.42], "Cu": [2.54, 2.57, 2.57, 2.6, 2.6, 2.61, 2.66, 2.7, 2.75]}, "next_atom_beyond_those_A": 3.35, "Voronoi_volume_A3": 13.4, "from_the_nearest_Cu_site_A": 0.2, "Bader_charge_e": -0.59}, "over_the_lowest_form_eV": {"r²SCAN": 0.0}}], "lowest_form_over_the_lowest_state_of_Cl_here_eV": {"r²SCAN": 0.04, "PBEsol": 0.0, "RPBE": 0.0}}, {"defect": "Cl in place of Cu, with one Cu vacancy", "searched": {"PET-MAD": {"starts": 280, "forms": 207, "paths": 569}, "r²SCAN": {"forms": 14, "paths": 13, "further_tops_looked_at": 6}}, "forms": [{"form": "A", "Cl": {"height_A": -0.95, "neighbours_A": {"Cu": [2.38, 2.4, 2.44], "Ru": [2.46, 2.49]}, "next_atom_beyond_those_A": 2.98, "Voronoi_volume_A3": 15.7, "from_the_nearest_Cu_site_A": 1.1, "Bader_charge_e": -0.56}, "emptiest_Cu_site_before_it_was_emptied": {"height_A": -1.24, "neighbours_A": {"Cu": [2.44, 2.46, 2.49, 2.51, 2.51, 2.51, 2.53, 2.59, 2.6], "Ru": [2.47]}, "next_atom_beyond_those_A": 3.17, "Voronoi_volume_A3": 12.2}, "nearest_atom_to_that_site_now_A": 1.48, "Cl_to_that_A": 1.48, "over_the_lowest_form_eV": {"r²SCAN": 0.0}}, {"form": "B", "Cl": {"height_A": -0.93, "neighbours_A": {"Cu": [2.31, 2.31, 2.47], "Ru": [2.46, 2.5]}, "next_atom_beyond_those_A": 2.93, "Voronoi_volume_A3": 15.3, "from_the_nearest_Cu_site_A": 1.05, "Bader_charge_e": -0.57}, "emptiest_Cu_site_before_it_was_emptied": {"height_A": -1.15, "neighbours_A": {"Cu": [2.44, 2.46, 2.47, 2.48, 2.52, 2.6, 2.6, 2.61, 2.63], "Ru": [2.51, 2.84, 3.04]}, "next_atom_beyond_those_A": 3.45, "Voronoi_volume_A3": 12.2}, "nearest_atom_to_that_site_now_A": 1.61, "Cl_to_that_A": 1.61, "over_the_lowest_form_eV": {"r²SCAN": 0.82}}, {"form": "C", "Cl": {"height_A": -1.1, "neighbours_A": {"Cu": [2.42, 2.59, 2.6, 2.63, 2.64, 2.64, 2.74, 2.75, 2.96], "Ru": [2.43, 2.91]}, "next_atom_beyond_those_A": 3.12, "Voronoi_volume_A3": 13.5, "from_the_nearest_Cu_site_A": 0.07, "Bader_charge_e": -0.58}, "emptiest_Cu_site_before_it_was_emptied": {"height_A": -1.15, "neighbours_A": {"Cu": [2.44, 2.46, 2.47, 2.48, 2.52, 2.6, 2.6, 2.61, 2.63], "Ru": [2.51, 2.84, 3.04]}, "next_atom_beyond_those_A": 3.45, "Voronoi_volume_A3": 12.2}, "nearest_atom_to_that_site_now_A": 2.15, "Cl_to_that_A": 4.26, "over_the_lowest_form_eV": {"r²SCAN": 1.34}}], "lowest_form_over_the_lowest_state_of_Cl_here_eV": {"r²SCAN": 0.0, "PBEsol": 0.08, "RPBE": 0.0}, "main_hops": [{"hop": 1, "between_forms": ["one that isn't listed", "one that isn't listed"], "atoms_that_move_A": [["Cu", 2.81], ["Cl", 1.22]], "Cl_at_the_top": {"height_A": -1.05, "neighbours_A": {"Cu": [2.21, 2.44, 2.56, 2.64, 2.65, 2.78, 2.89], "Ru": [2.48, 2.64]}, "next_atom_beyond_those_A": 2.95, "Voronoi_volume_A3": 13.3, "Bader_charge_e": -0.6}, "top_over_the_lowest_form_eV": {"r²SCAN": 1.42}}, {"hop": 2, "between_forms": ["one that isn't listed", "one that isn't listed"], "atoms_that_move_A": [["Cu", 2.37], ["Cl", 1.43]], "Cl_at_the_top": {"height_A": -1.16, "neighbours_A": {"Cu": [2.22, 2.44, 2.46, 2.68, 2.82, 2.87, 2.9], "Ru": [2.45]}, "next_atom_beyond_those_A": 2.98, "Voronoi_volume_A3": 14.4, "Bader_charge_e": -0.57}, "top_over_the_lowest_form_eV": {"r²SCAN": 1.45}}, {"hop": 3, "between_forms": ["one that isn't listed", "one that isn't listed"], "atoms_that_move_A": [["Cu", 2.06], ["Cl", 1.28]], "Cl_at_the_top": {"height_A": -1.07, "neighbours_A": {"Cu": [2.37, 2.47, 2.57, 2.7, 2.7, 2.84, 2.91, 2.91, 3.0], "Ru": [2.44, 2.76]}, "next_atom_beyond_those_A": 3.23, "Voronoi_volume_A3": 13.9, "Bader_charge_e": -0.58}, "top_over_the_lowest_form_eV": {"r²SCAN": 1.55}}, {"hop": 4, "between_forms": ["B", "C"], "atoms_that_move_A": [["Cu", 2.14], ["Cl", 1.56]], "Cl_at_the_top": {"height_A": -1.21, "neighbours_A": {"Cu": [2.42, 2.45, 2.54, 2.56, 2.62, 2.71, 2.74, 2.95], "Ru": [2.43]}, "next_atom_beyond_those_A": 3.09, "Voronoi_volume_A3": 13.9, "Bader_charge_e": -0.59}, "top_over_its_two_ends_eV": {"r²SCAN": [0.74, 0.22]}, "top_over_the_lowest_form_eV": {"r²SCAN": 1.56}}], "lowest_route_along_[-101]": {"hops_in_a_repeat": 15, "repeat_A": {"[-101]": 6.32, "[1-21]": 6.57}, "highest_hop": 4, "migration_barrier_eV": {"r²SCAN": 1.56, "PBEsol": 1.53, "RPBE": 1.35}}, "lowest_route_along_[1-21]": {"hops_in_a_repeat": 15, "repeat_A": {"[-101]": 6.32, "[1-21]": 6.57}, "highest_hop": 4, "migration_barrier_eV": {"r²SCAN": 1.56, "PBEsol": 1.53, "RPBE": 1.35}}}, {"defect": "Cl as an interstitial, or on a site beside an interstitial Cu atom", "searched": {"PET-MAD": {"starts": 184, "forms": 61, "paths": 352}, "r²SCAN": {"forms": 7, "paths": 6, "further_tops_looked_at": 7}}, "forms": [{"form": "A", "Cl": {"height_A": -0.68, "neighbours_A": {"Cu": [2.18, 2.19, 2.19, 2.6], "Ru": [2.46, 2.46, 2.46]}, "next_atom_beyond_those_A": 3.05, "Voronoi_volume_A3": 11.9, "from_the_nearest_Cu_site_A": 1.55, "Bader_charge_e": -0.61}, "over_the_lowest_form_eV": {"r²SCAN": 0.0}}, {"form": "B", "Cl": {"height_A": -1.58, "neighbours_A": {"Cu": [2.18, 2.26, 2.26, 2.26, 2.32]}, "next_atom_beyond_those_A": 2.73, "Voronoi_volume_A3": 12.0, "from_the_nearest_Cu_site_A": 0.59, "Bader_charge_e": -0.62}, "Cu_atom_farthest_off_a_site": {"height_A": -1.08, "neighbours_A": {"Cu": [2.22, 2.22, 2.23, 2.48, 2.55, 2.56, 2.64, 2.64], "Ru": [2.54, 2.84, 2.85]}, "next_atom_beyond_those_A": 3.25, "Voronoi_volume_A3": 11.3, "from_the_nearest_Cu_site_A": 1.32}, "Cl_to_that_A": 4.21, "host_atoms_well_off_their_sites": 3, "over_the_lowest_form_eV": {"r²SCAN": 0.87}}, {"form": "C", "Cl": {"height_A": -1.26, "neighbours_A": {"Cu": [2.17, 2.22, 2.29, 2.34, 2.53, 2.56], "Ru": [2.56]}, "next_atom_beyond_those_A": 3.04, "Voronoi_volume_A3": 12.0, "from_the_nearest_Cu_site_A": 0.76, "Bader_charge_e": -0.62}, "Cu_atom_farthest_off_a_site": {"height_A": -0.9, "neighbours_A": {"Cl": [2.17], "Cu": [2.19, 2.32, 2.43, 2.53], "Ru": [2.57, 2.6, 2.62]}, "next_atom_beyond_those_A": 3.0, "Voronoi_volume_A3": 11.7, "from_the_nearest_Cu_site_A": 1.19}, "Cl_to_that_A": 2.17, "host_atoms_well_off_their_sites": 2, "over_the_lowest_form_eV": {"r²SCAN": 1.01}}], "lowest_form_over_the_lowest_state_of_Cl_here_eV": {"r²SCAN": 1.39, "PBEsol": 1.3, "RPBE": 1.11}, "main_hops": [{"hop": 1, "between_forms": ["C", "one that isn't listed"], "atoms_that_move_A": [["Cu", 0.66]], "Cu_at_the_top": {"height_A": -1.32, "neighbours_A": {"Cu": [2.23, 2.32, 2.34, 2.37, 2.42, 2.46, 2.65, 2.77, 2.89], "Ru": [2.48]}, "next_atom_beyond_those_A": 3.19, "Voronoi_volume_A3": 11.5, "Bader_charge_e": -0.02}, "top": "Its higher end, as no barrier was found between the two.", "top_over_the_lowest_form_eV": {"r²SCAN": 1.01}}, {"hop": 2, "between_forms": ["one that isn't listed", "one that isn't listed"], "atoms_that_move_A": [["Cl", 1.89], ["Cu", 1.6], ["Cu", 1.19], ["Cu", 1.01]], "Cl_at_the_top": {"height_A": -1.13, "neighbours_A": {"Cu": [2.15, 2.16, 2.24, 2.31, 2.57], "Ru": [2.45]}, "next_atom_beyond_those_A": 2.98, "Voronoi_volume_A3": 12.0, "Bader_charge_e": -0.6}, "top_over_the_lowest_form_eV": {"r²SCAN": 1.04}}, {"hop": 3, "between_forms": ["C", "B"], "atoms_that_move_A": [["Cl", 1.66], ["Cu", 1.49], ["Cu", 1.44], ["Cu", 1.34], ["Cu", 1.06], ["Cu", 1.02], ["Cu", 0.86]], "Cl_at_the_top": {"height_A": -1.59, "neighbours_A": {"Cu": [2.16, 2.2, 2.23, 2.27, 2.31, 2.57]}, "next_atom_beyond_those_A": 2.88, "Voronoi_volume_A3": 11.6, "Bader_charge_e": -0.65}, "top_over_its_two_ends_eV": {"r²SCAN": [0.06, 0.2]}, "top_over_the_lowest_form_eV": {"r²SCAN": 1.07}}], "lowest_route_along_[-101]": {"hops_in_a_repeat": 8, "repeat_A": {"[-101]": 6.32, "[1-21]": 6.57}, "highest_hop": 3, "migration_barrier_eV": {"r²SCAN": 1.07, "PBEsol": 1.19, "RPBE": 0.88}}, "lowest_route_along_[1-21]": {"hops_in_a_repeat": 8, "repeat_A": {"[-101]": 6.32, "[1-21]": 6.57}, "highest_hop": 3, "migration_barrier_eV": {"r²SCAN": 1.07, "PBEsol": 1.19, "RPBE": 0.88}}}], "result": {"in the perfect crystal": {"carried_in_r²SCAN_by": "Cl in place of Cu, with one Cu vacancy", "activation_energy_eV": {"r²SCAN": 1.44, "PBEsol": 1.6, "RPBE": 1.24}}, "along [-101]": {"carried_in_r²SCAN_by": "Cl in place of Cu, with one Cu vacancy", "activation_energy_eV": {"r²SCAN": 1.56, "PBEsol": 1.61, "RPBE": 1.35}}, "along [1-21]": {"carried_in_r²SCAN_by": "Cl in place of Cu, with one Cu vacancy", "activation_energy_eV": {"r²SCAN": 1.56, "PBEsol": 1.61, "RPBE": 1.35}}, "segregation_energy_eV_negative_if_bound": {"r²SCAN": -0.52, "PBEsol": -0.45, "RPBE": -0.42}, "easiest_top_over_the_lowest_state_in_the_perfect_crystal_eV": {"r²SCAN": 1.03, "PBEsol": 1.16, "RPBE": 0.93}, "easiest_direction_less_the_perfect_crystal_eV": {"r²SCAN": 0.11, "PBEsol": 0.02, "RPBE": 0.1}, "agreement": "In r²SCAN and RPBE the activation energy is higher along the interface. In PBEsol the difference is within 0.05 eV of zero. They span 0.09 eV, or 82% of the largest.", "with_the_segregation_energy_counted": {"about": "That difference plus the segregation energy is the change in the activation energy of the flux of Cl, while it's dilute and in equilibrium with the perfect crystal. A strongly bound one soon fills its sites, and then gains less.", "easiest_direction_less_the_perfect_crystal_eV": {"r²SCAN": -0.41, "PBEsol": -0.44, "RPBE": -0.31}, "agreement": "The methods agree on the sign. In r²SCAN, PBEsol and RPBE that flux has a lower activation energy along the interface. They span 0.13 eV, or 30% of the largest."}, "log10_rates": {"about": "The common logarithm of (kT/h) exp(−E/kT), per second, with that activation energy as E. The prefactor is assumed, and entropies and correlation are left out, so it may be off by a few powers of ten.", "at_100_C": {"easiest direction": {"r²SCAN": -8.2, "PBEsol": -8.9, "RPBE": -5.3, "spread": 3.6}, "perfect crystal": {"r²SCAN": -6.6, "PBEsol": -8.7, "RPBE": -3.9, "spread": 4.8}}, "at_400_C": {"easiest direction": {"r²SCAN": 1.5, "PBEsol": 1.1, "RPBE": 3.0, "spread": 1.9}, "perfect crystal": {"r²SCAN": 2.4, "PBEsol": 1.2, "RPBE": 3.9, "spread": 2.7}}}}, "structures": {"of": "Cl in place of Cu, with one Cu vacancy, at the interface, relaxed in r²SCAN", "cell_A": [[-3.7923, 15.3264, 0.0], [-11.3769, -10.9474, 0.0], [0.0, 0.0, 23.3596]], "interface_at_z_A": 11.68, "symbols": "Ru Ru Ru Ru Ru Ru Ru Ru Ru Ru Ru Ru Ru Ru Ru Ru Ru Ru Ru Ru Ru Ru Ru Ru Ru Ru Ru Ru Ru Ru Ru Ru Ru Ru Ru Ru Cu Cu Cu Cu Cu Cu Cu Cu Cu Cu Cu Cu Cu Cu Cu Cu Cu Cu Cu Cu Cu Cu Cu Cu Cu Cu Cu Cu Cu Cu Cu Cu Cu Cu Cu Cu Cu Cu Cu Ru Ru Ru Ru Ru Ru Ru Ru Ru Ru Ru Ru Ru Ru Ru Ru Ru Ru Ru Ru Ru Ru Ru Ru Ru Ru Ru Ru Ru Ru Ru Ru Ru Ru Ru Ru Ru Ru Ru Ru Ru Ru Ru Ru Ru Ru Ru Ru Ru Ru Ru Ru Ru Ru Ru Ru Ru Ru Ru Ru Ru Ru Ru Ru Ru Ru Ru Ru Ru Ru Ru Ru Ru Ru Ru Ru Ru Ru Ru Ru Ru Ru Ru Ru Ru Ru Ru Ru Ru Ru Ru Ru Ru Ru Ru Ru Ru Ru Ru Ru Ru Ru Ru Ru Ru Ru Ru Ru Cu Cu Cu Cu Cu Cu Cu Cu Cu Cu Cu Cu Cu Cu Cu Cu Cu Cu Cu Cu Cu Cu Cu Cu Cu Cu Cu Cu Cu Cu Cu Cu Cu Cu Cu Cu Cu Cu Cu Cu Cu Cu Cu Cu Cu Cu Cu Cu Cu Cu Cu Cu Cu Cu Cu Cu Cu Cu Cu Cu Cu Cu Cu Cu Cu Cu Cu Cu Cu Cu Cu Cu Cu Cu Cu Cu Cu Cu Cu Cu Cu Cu Cu Cu Cu Cu Cu Cu Cu Cu Cu Cu Cu Cu Cu Cu Cu Cu Cu Cu Cu Cu Cu Cu Cu Cu Cu Cu Cu Cu Cu Cu Cu Cu Cu Cu Cu Cu Cu Cu Cu Cu Cu Cu Cu Cu Cu Cu Cu Cu Cu Cu Cu Cu Cu Cu Cu Cu Cu Cu Cu Cu Cu Cu Cu Cu Cu Cu Cu Cu Cu Cu Cu Cu Cu Cu Cu Cu Cu Cu Cu Cu Cu Cu Cu Cu Cu Cu Cu Cu Cu Cu Cu Cu Cu Cu Cu Cu Cu Cu Cu Cu Cu Cu Cu Cu Cu Cu Cu Cu Cu Cu Cu Cu Cu Cu Cu Cu Cu Cu Cu Cu Cu Cu Cu Cu Cu Cu Cu Cu Cu Cu Cu Cu Cu Cu Cu Cu Cu Cu Cu Cu Cu Cu Cu Cu Cu Cu Cu Cu Cu Cu Cl", "lowest_form_A": [[-15.15, 4.38, 19.22], [-3.14, 3.22, 19.2], [-2.56, 0.69, 19.21], [-8.22, 4.76, 19.21], [-5.67, 4.04, 19.2], [-5.11, 1.44, 19.2], [-10.78, 5.44, 19.21], [-7.6, 2.21, 19.21], [-6.98, -0.37, 19.22], [-12.61, 3.62, 19.21], [-10.09, 2.89, 19.21], [-9.49, 0.32, 19.22], [-6.3, 6.56, 19.22], [5.71, 5.42, 19.2], [6.29, 2.88, 19.21], [0.62, 6.95, 19.21], [3.18, 6.23, 19.2], [3.74, 3.63, 19.2], [-1.93, 7.63, 19.21], [1.25, 4.4, 19.21], [1.86, 1.82, 19.22], [-3.76, 5.81, 19.21], [-1.25, 5.08, 19.21], [-0.64, 2.51, 19.22], [-12.62, 13.13, 19.22], [-0.62, 11.98, 19.2], [-0.04, 9.44, 19.21], [-5.7, 13.52, 19.21], [-3.14, 12.8, 19.2], [-2.58, 10.2, 19.2], [-8.25, 14.2, 19.21], [-5.07, 10.97, 19.21], [-4.46, 8.39, 19.22], [-10.09, 12.38, 19.21], [-7.57, 11.64, 19.21], [-6.96, 9.08, 19.22], [-2.05, 1.56, 21.5], [-12.31, 1.55, 21.6], [-13.63, 3.63, 21.5], [-8.44, -0.75, 21.44], [-9.72, 1.51, 21.48], [-11.02, 3.68, 21.46], [-5.84, -0.76, 21.48], [-7.1, 1.33, 21.5], [-8.45, 3.56, 21.46], [-3.31, -0.72, 21.46], [-4.51, 1.46, 21.6], [-5.96, 3.51, 21.6], [-7.22, 5.77, 21.48], [6.8, 3.75, 21.5], [-3.46, 3.74, 21.6], [-4.78, 5.82, 21.5], [0.41, 1.44, 21.44], [-0.87, 3.7, 21.48], [-2.17, 5.87, 21.46], [3.01, 1.43, 21.48], [1.75, 3.52, 21.5], [0.4, 5.75, 21.46], [5.54, 1.46, 21.46], [4.34, 3.64, 21.6], [2.89, 5.7, 21.6], [1.63, 7.96, 21.48], [0.48, 10.32, 21.5], [-9.78, 10.31, 21.6], [-11.1, 12.38, 21.5], [-5.91, 8.01, 21.44], [-7.19, 10.26, 21.48], [-8.49, 12.44, 21.46], [-3.31, 8.0, 21.48], [-4.57, 10.09, 21.5], [-5.92, 12.32, 21.46], [-0.78, 8.03, 21.46], [-1.98, 10.21, 21.6], [-3.43, 12.26, 21.6], [-4.69, 14.53, 21.48], [-1.04, 1.06, 12.81], [-4.24, 4.38, 12.83], [-3.56, 1.82, 12.83], [-9.22, 5.84, 12.87], [-6.72, 5.07, 12.83], [-6.11, 2.51, 12.82], [-5.45, 0.0, 12.83], [-8.62, 3.25, 12.82], [-8.03, 0.69, 12.81], [-7.37, -1.82, 12.82], [-11.18, 3.99, 12.79], [-10.58, 1.41, 12.86], [-6.32, 6.55, 14.95], [-3.17, 3.26, 14.96], [-2.53, 0.71, 14.94], [-8.2, 4.72, 14.93], [-5.68, 3.99, 14.96], [-5.06, 1.45, 14.97], [-10.75, 5.45, 14.91], [-7.58, 2.17, 14.92], [-6.95, -0.38, 14.94], [-12.64, 3.63, 14.92], [-10.12, 2.9, 14.92], [-9.48, 0.35, 14.95], [-1.06, 1.07, 17.1], [-4.21, 4.36, 17.12], [-3.59, 1.8, 17.12], [-9.28, 5.81, 17.08], [-6.75, 5.09, 17.1], [-6.12, 2.54, 17.12], [-5.48, -0.02, 17.1], [-8.65, 3.27, 17.08], [-8.01, 0.72, 17.1], [-13.69, 4.72, 17.1], [-11.16, 3.99, 17.07], [-10.54, 1.44, 17.1], [7.81, 3.25, 12.82], [4.61, 6.57, 12.83], [5.29, 4.01, 12.82], [-0.37, 8.01, 12.83], [2.12, 7.25, 12.83], [2.74, 4.69, 12.83], [3.4, 2.19, 12.81], [0.2, 5.41, 12.84], [0.82, 2.88, 12.81], [1.48, 0.37, 12.8], [-2.33, 6.22, 12.84], [-1.72, 3.64, 12.83], [2.53, 8.73, 14.94], [5.68, 5.45, 14.96], [6.32, 2.9, 14.94], [0.64, 6.91, 14.92], [3.16, 6.18, 14.96], [3.79, 3.64, 14.96], [-1.89, 7.65, 14.92], [1.26, 4.35, 14.94], [1.9, 1.81, 14.93], [-3.8, 5.82, 14.94], [-1.27, 5.09, 14.92], [-0.64, 2.53, 14.94], [7.79, 3.26, 17.1], [4.64, 6.55, 17.11], [5.26, 3.99, 17.11], [-0.43, 8.0, 17.08], [2.1, 7.28, 17.1], [2.73, 4.73, 17.12], [3.37, 2.17, 17.1], [0.2, 5.46, 17.08], [0.84, 2.9, 17.1], [-4.84, 6.92, 17.1], [-2.31, 6.19, 17.08], [-1.69, 3.63, 17.1], [1.49, 9.82, 12.82], [-1.71, 13.13, 12.82], [-1.04, 10.58, 12.83], [-6.69, 14.58, 12.83], [-4.2, 13.81, 12.82], [-3.58, 11.26, 12.83], [-2.92, 8.76, 12.82], [-6.13, 11.98, 12.84], [-5.5, 9.45, 12.82], [-4.84, 6.94, 12.82], [-8.66, 12.79, 12.84], [-8.04, 10.2, 12.83], [-3.79, 15.3, 14.94], [-0.64, 12.03, 14.96], [-0.0, 9.47, 14.94], [-5.68, 13.48, 14.92], [-3.16, 12.75, 14.96], [-2.53, 10.21, 14.96], [-8.22, 14.22, 14.92], [-5.06, 10.92, 14.94], [-4.42, 8.38, 14.94], [-10.12, 12.39, 14.94], [-7.6, 11.66, 14.92], [-6.96, 9.1, 14.94], [1.47, 9.83, 17.1], [-1.68, 13.12, 17.12], [-1.06, 10.56, 17.12], [-6.75, 14.57, 17.08], [-4.22, 13.85, 17.1], [-3.59, 11.3, 17.12], [-2.96, 8.74, 17.1], [-6.12, 12.03, 17.08], [-5.49, 9.48, 17.1], [-11.16, 13.48, 17.1], [-8.64, 12.76, 17.08], [-8.01, 10.2, 17.1], [-0.84, 0.7, 0.18], [-10.98, 0.73, 0.22], [-12.26, 2.95, 0.24], [-7.18, -1.45, 0.18], [-8.47, 0.71, 0.18], [-9.74, 2.91, 0.2], [-10.95, 5.11, 0.2], [-5.9, 0.71, 0.23], [-7.22, 2.86, 0.24], [-8.44, 5.06, 0.2], [-3.34, 0.7, 0.24], [-4.66, 2.9, 0.28], [-5.93, 5.08, 0.23], [-14.77, 4.36, 2.27], [-9.73, -0.02, 2.27], [-11.0, 2.18, 2.28], [-12.25, 4.38, 2.27], [-7.21, -0.0, 2.27], [-8.48, 2.17, 2.27], [-9.72, 4.36, 2.27], [-4.66, -0.01, 2.28], [-5.94, 2.17, 2.3], [-7.2, 4.35, 2.28], [-2.12, -0.03, 2.27], [-3.4, 2.17, 2.3], [-4.67, 4.37, 2.3], [-11.0, 3.64, 4.34], [-5.95, -0.73, 4.34], [-7.22, 1.45, 4.35], [-8.48, 3.63, 4.34], [-3.42, -0.75, 4.33], [-4.69, 1.44, 4.35], [-5.95, 3.64, 4.36], [-7.2, 5.82, 4.35], [-2.15, 1.43, 4.34], [-12.27, 1.45, 4.36], [-13.52, 3.64, 4.35], [-8.48, -0.75, 4.34], [-9.75, 1.44, 4.34], [-9.75, 2.9, 6.41], [-11.03, 5.1, 6.39], [-5.98, 0.73, 6.41], [-7.22, 2.92, 6.42], [-8.48, 5.1, 6.4], [-3.44, 0.7, 6.4], [-4.7, 2.9, 6.42], [-5.95, 5.1, 6.42], [-0.9, 0.7, 6.42], [-11.02, 0.7, 6.41], [-12.27, 2.91, 6.42], [-7.23, -1.47, 6.41], [-8.5, 0.7, 6.4], [-8.48, 2.16, 8.44], [-9.77, 4.41, 8.39], [-4.76, -0.01, 8.45], [-5.99, 2.2, 8.5], [-7.24, 4.38, 8.49], [-2.19, -0.02, 8.46], [-3.46, 2.15, 8.48], [-4.7, 4.34, 8.5], [-14.8, 4.38, 8.51], [-9.77, -0.06, 8.48], [-11.02, 2.14, 8.47], [-12.3, 4.37, 8.46], [-7.26, -0.01, 8.5], [-7.34, 5.91, 10.55], [-12.23, 1.38, 10.58], [-9.65, 1.3, 10.51], [-13.51, 3.58, 10.56], [-6.02, -0.88, 10.54], [-3.58, -0.74, 10.46], [-7.18, 1.46, 10.55], [-4.77, 1.43, 10.58], [-2.23, 1.46, 10.56], [-6.04, 3.7, 10.58], [-8.48, -0.79, 10.59], [8.0, 2.89, 0.18], [-2.13, 2.92, 0.22], [-3.41, 5.14, 0.24], [1.67, 0.74, 0.18], [0.38, 2.89, 0.18], [-0.89, 5.1, 0.19], [-2.11, 7.3, 0.19], [2.95, 2.9, 0.22], [1.63, 5.05, 0.23], [0.41, 7.26, 0.19], [5.51, 2.89, 0.24], [4.19, 5.09, 0.28], [2.92, 7.27, 0.22], [-5.93, 6.56, 2.27], [-0.88, 2.16, 2.26], [-2.15, 4.37, 2.28], [-3.41, 6.58, 2.27], [1.64, 2.18, 2.26], [0.36, 4.36, 2.26], [-0.88, 6.55, 2.26], [4.19, 2.18, 2.28], [2.91, 4.36, 2.29], [1.65, 6.54, 2.28], [6.73, 2.16, 2.28], [5.45, 4.36, 2.3], [4.18, 6.56, 2.3], [-2.16, 5.83, 4.33], [2.9, 1.46, 4.34], [1.62, 3.64, 4.33], [0.36, 5.82, 4.32], [5.43, 1.44, 4.34], [4.16, 3.64, 4.34], [2.9, 5.82, 4.35], [1.65, 8.01, 4.34], [6.7, 3.62, 4.34], [-3.42, 3.63, 4.35], [-4.68, 5.83, 4.35], [0.37, 1.44, 4.33], [-0.9, 3.63, 4.33], [-0.92, 5.09, 6.37], [-2.19, 7.29, 6.38], [2.86, 2.93, 6.39], [1.62, 5.11, 6.39], [0.36, 7.28, 6.38], [5.41, 2.9, 6.4], [4.15, 5.09, 6.41], [2.9, 7.28, 6.41], [7.95, 2.9, 6.41], [-2.17, 2.88, 6.4], [-3.44, 5.09, 6.4], [1.62, 0.73, 6.4], [0.34, 2.9, 6.4], [0.34, 4.39, 8.44], [-0.95, 6.55, 8.4], [4.07, 2.2, 8.43], [2.86, 4.4, 8.47], [1.62, 6.59, 8.44], [6.66, 2.2, 8.46], [5.39, 4.35, 8.48], [4.16, 6.54, 8.48], [-5.98, 6.55, 8.51], [-0.92, 2.15, 8.49], [-2.18, 4.31, 8.43], [-3.47, 6.54, 8.46], [1.58, 2.2, 8.48], [1.52, 8.1, 10.54], [-3.4, 3.57, 10.57], [-0.8, 3.65, 10.51], [-4.75, 5.74, 10.57], [2.76, 1.42, 10.51], [-2.17, 5.7, 10.43], [5.26, 1.67, 10.47], [1.62, 3.74, 10.55], [4.04, 3.71, 10.58], [0.34, 5.96, 10.43], [6.66, 3.7, 10.56], [2.86, 5.92, 10.57], [0.34, 1.45, 10.59], [1.68, 9.46, 0.18], [-8.46, 9.49, 0.22], [-9.73, 11.71, 0.23], [-4.65, 7.3, 0.18], [-5.94, 9.46, 0.18], [-7.21, 11.67, 0.19], [-8.43, 13.87, 0.19], [-3.37, 9.47, 0.22], [-4.69, 11.62, 0.23], [-5.91, 13.82, 0.19], [-0.81, 9.46, 0.24], [-2.13, 11.66, 0.28], [-3.4, 13.84, 0.22], [-12.25, 13.12, 2.26], [-7.2, 8.73, 2.26], [-8.47, 10.94, 2.27], [-9.73, 13.15, 2.27], [-4.68, 8.75, 2.26], [-5.96, 10.92, 2.27], [-7.2, 13.12, 2.26], [-2.13, 8.75, 2.28], [-3.41, 10.93, 2.3], [-4.67, 13.11, 2.28], [0.4, 8.73, 2.28], [-0.87, 10.93, 2.3], [-2.14, 13.13, 2.3], [-8.48, 12.4, 4.32], [-3.43, 8.03, 4.34], [-4.7, 10.21, 4.34], [-5.95, 12.39, 4.32], [-0.89, 8.02, 4.33], [-2.16, 10.2, 4.35], [-3.42, 12.4, 4.35], [-4.67, 14.58, 4.34], [0.38, 10.19, 4.35], [-9.74, 10.2, 4.35], [-11.0, 12.4, 4.34], [-5.95, 8.02, 4.33], [-7.22, 10.2, 4.33], [-7.23, 11.66, 6.38], [-8.5, 13.86, 6.38], [-3.46, 9.49, 6.41], [-4.69, 11.68, 6.4], [-5.95, 13.85, 6.38], [-0.92, 9.47, 6.41], [-2.17, 11.67, 6.42], [-3.41, 13.86, 6.41], [1.62, 9.46, 6.41], [-8.49, 9.45, 6.4], [-9.75, 11.66, 6.4], [-4.71, 7.3, 6.42], [-5.97, 9.48, 6.4], [-5.95, 10.96, 8.44], [-7.24, 13.13, 8.39], [-2.24, 8.76, 8.45], [-3.44, 10.96, 8.48], [-4.66, 13.16, 8.44], [0.31, 8.73, 8.46], [-0.93, 10.92, 8.49], [-2.14, 13.12, 8.5], [-12.28, 13.11, 8.5], [-7.23, 8.74, 8.48], [-8.48, 10.89, 8.43], [-9.76, 13.1, 8.45], [-4.73, 8.76, 8.5], [-4.78, 14.69, 10.54], [-9.69, 10.18, 10.57], [-7.08, 10.23, 10.52], [-11.01, 12.32, 10.56], [-3.54, 7.89, 10.54], [-8.42, 12.29, 10.43], [-1.09, 7.99, 10.47], [-4.66, 10.28, 10.56], [-2.25, 10.18, 10.59], [-5.92, 12.53, 10.44], [0.28, 10.18, 10.56], [-3.42, 12.48, 10.58], [-5.97, 8.02, 10.6], [-9.83, 3.68, 10.73]], "top_of_the_easiest_route_A": [[-15.15, 4.38, 19.22], [-3.14, 3.22, 19.2], [-2.56, 0.69, 19.21], [-8.22, 4.76, 19.21], [-5.67, 4.04, 19.2], [-5.11, 1.44, 19.2], [-10.78, 5.44, 19.21], [-7.6, 2.21, 19.21], [-6.98, -0.37, 19.22], [-12.61, 3.62, 19.21], [-10.09, 2.89, 19.21], [-9.49, 0.32, 19.22], [-6.3, 6.56, 19.22], [5.71, 5.42, 19.2], [6.29, 2.88, 19.21], [0.62, 6.95, 19.21], [3.18, 6.23, 19.2], [3.74, 3.63, 19.2], [-1.93, 7.63, 19.21], [1.25, 4.4, 19.21], [1.86, 1.82, 19.22], [-3.76, 5.81, 19.21], [-1.25, 5.08, 19.21], [-0.64, 2.51, 19.22], [-12.62, 13.13, 19.22], [-0.62, 11.98, 19.2], [-0.04, 9.44, 19.21], [-5.7, 13.52, 19.21], [-3.14, 12.8, 19.2], [-2.58, 10.2, 19.2], [-8.25, 14.2, 19.21], [-5.07, 10.97, 19.21], [-4.46, 8.39, 19.22], [-10.09, 12.38, 19.21], [-7.57, 11.64, 19.21], [-6.96, 9.08, 19.22], [-2.05, 1.56, 21.5], [-12.31, 1.55, 21.6], [-13.63, 3.63, 21.5], [-8.44, -0.75, 21.44], [-9.72, 1.51, 21.48], [-11.02, 3.68, 21.46], [-5.84, -0.76, 21.48], [-7.1, 1.33, 21.5], [-8.45, 3.56, 21.46], [-3.31, -0.72, 21.46], [-4.51, 1.46, 21.6], [-5.96, 3.51, 21.6], [-7.22, 5.77, 21.48], [6.8, 3.75, 21.5], [-3.46, 3.74, 21.6], [-4.78, 5.82, 21.5], [0.41, 1.44, 21.44], [-0.87, 3.7, 21.48], [-2.17, 5.87, 21.46], [3.01, 1.43, 21.48], [1.75, 3.52, 21.5], [0.4, 5.75, 21.46], [5.54, 1.46, 21.46], [4.34, 3.64, 21.6], [2.89, 5.7, 21.6], [1.63, 7.96, 21.48], [0.48, 10.32, 21.5], [-9.78, 10.31, 21.6], [-11.1, 12.38, 21.5], [-5.91, 8.01, 21.44], [-7.19, 10.26, 21.48], [-8.49, 12.44, 21.46], [-3.31, 8.0, 21.48], [-4.57, 10.09, 21.5], [-5.92, 12.32, 21.46], [-0.78, 8.03, 21.46], [-1.98, 10.21, 21.6], [-3.43, 12.26, 21.6], [-4.69, 14.53, 21.48], [-1.05, 1.11, 12.88], [-4.24, 4.37, 12.83], [-3.57, 1.83, 12.84], [-9.23, 5.84, 12.81], [-6.74, 5.06, 12.82], [-6.13, 2.51, 12.83], [-5.48, 0.02, 12.83], [-8.68, 3.24, 12.84], [-8.04, 0.7, 12.82], [-7.39, -1.83, 12.82], [-11.2, 4.04, 12.84], [-10.58, 1.46, 12.82], [-6.33, 6.55, 14.93], [-3.18, 3.27, 14.97], [-2.54, 0.72, 14.97], [-8.22, 4.72, 14.91], [-5.7, 4.0, 14.96], [-5.07, 1.46, 14.96], [-10.76, 5.47, 14.9], [-7.6, 2.17, 14.94], [-6.97, -0.38, 14.94], [-12.66, 3.64, 14.96], [-10.14, 2.9, 14.94], [-9.5, 0.35, 14.94], [-1.07, 1.08, 17.11], [-4.22, 4.37, 17.12], [-3.6, 1.8, 17.12], [-9.28, 5.82, 17.07], [-6.75, 5.1, 17.1], [-6.13, 2.55, 17.12], [-5.49, -0.02, 17.1], [-8.65, 3.28, 17.08], [-8.02, 0.72, 17.1], [-13.7, 4.73, 17.11], [-11.17, 4.0, 17.08], [-10.54, 1.44, 17.1], [7.82, 3.26, 12.8], [4.6, 6.55, 12.83], [5.28, 4.01, 12.82], [-0.4, 8.03, 12.84], [2.1, 7.24, 12.83], [2.72, 4.69, 12.82], [3.35, 2.16, 12.72], [0.17, 5.43, 12.84], [0.8, 2.9, 12.83], [1.44, 0.38, 12.89], [-2.36, 6.24, 12.83], [-1.73, 3.66, 12.84], [2.52, 8.74, 14.94], [5.67, 5.45, 14.95], [6.31, 2.9, 14.93], [0.62, 6.92, 14.92], [3.15, 6.18, 14.95], [3.78, 3.62, 14.91], [-1.91, 7.66, 14.92], [1.25, 4.37, 14.94], [1.89, 1.82, 14.95], [-3.81, 5.83, 14.94], [-1.29, 5.1, 14.93], [-0.65, 2.55, 14.96], [7.78, 3.26, 17.1], [4.63, 6.55, 17.11], [5.25, 3.99, 17.11], [-0.43, 8.01, 17.08], [2.1, 7.28, 17.1], [2.73, 4.73, 17.11], [3.36, 2.17, 17.09], [0.2, 5.47, 17.08], [0.83, 2.91, 17.1], [-4.85, 6.92, 17.1], [-2.32, 6.2, 17.08], [-1.69, 3.64, 17.1], [1.49, 9.83, 12.81], [-1.71, 13.16, 12.81], [-1.04, 10.59, 12.82], [-6.75, 14.61, 12.88], [-4.23, 13.86, 12.83], [-3.61, 11.28, 12.82], [-2.95, 8.78, 12.82], [-6.16, 12.02, 12.83], [-5.51, 9.47, 12.81], [-4.85, 6.94, 12.81], [-8.68, 12.81, 12.83], [-8.05, 10.22, 12.82], [-3.81, 15.31, 14.98], [-0.66, 12.04, 14.94], [-0.02, 9.48, 14.93], [-5.71, 13.48, 14.93], [-3.17, 12.76, 14.93], [-2.54, 10.22, 14.95], [-8.23, 14.23, 14.93], [-5.07, 10.94, 14.93], [-4.44, 8.39, 14.94], [-10.13, 12.39, 14.94], [-7.61, 11.66, 14.93], [-6.97, 9.11, 14.94], [1.46, 9.83, 17.1], [-1.69, 13.12, 17.12], [-1.07, 10.56, 17.11], [-6.76, 14.57, 17.09], [-4.23, 13.85, 17.1], [-3.6, 11.31, 17.11], [-2.96, 8.74, 17.09], [-6.13, 12.03, 17.08], [-5.49, 9.48, 17.1], [-11.17, 13.49, 17.1], [-8.64, 12.76, 17.08], [-8.02, 10.2, 17.1], [-0.81, 0.68, 0.18], [-10.95, 0.71, 0.22], [-12.22, 2.93, 0.24], [-7.15, -1.47, 0.18], [-8.44, 0.69, 0.18], [-9.7, 2.89, 0.2], [-10.92, 5.09, 0.19], [-5.87, 0.69, 0.22], [-7.18, 2.84, 0.24], [-8.41, 5.04, 0.19], [-3.31, 0.68, 0.23], [-4.62, 2.88, 0.28], [-5.9, 5.06, 0.22], [-14.71, 4.33, 2.26], [-9.67, -0.06, 2.26], [-10.94, 2.14, 2.28], [-12.18, 4.35, 2.27], [-7.14, -0.05, 2.27], [-8.42, 2.12, 2.28], [-9.66, 4.32, 2.26], [-4.6, -0.05, 2.28], [-5.88, 2.13, 2.3], [-7.13, 4.31, 2.28], [-2.06, -0.07, 2.27], [-3.34, 2.13, 2.3], [-4.6, 4.33, 2.3], [-10.9, 3.58, 4.33], [-5.86, -0.79, 4.34], [-7.13, 1.39, 4.35], [-8.38, 3.57, 4.33], [-3.33, -0.8, 4.32], [-4.6, 1.39, 4.35], [-5.85, 3.58, 4.35], [-7.1, 5.76, 4.33], [-2.06, 1.37, 4.34], [-12.18, 1.38, 4.35], [-13.43, 3.59, 4.34], [-8.38, -0.8, 4.34], [-9.65, 1.38, 4.34], [-9.62, 2.82, 6.4], [-10.86, 5.04, 6.37], [-5.86, 0.65, 6.42], [-7.1, 2.83, 6.41], [-8.35, 5.02, 6.38], [-3.33, 0.64, 6.39], [-4.57, 2.83, 6.42], [-5.81, 5.02, 6.4], [-0.77, 0.62, 6.43], [-10.9, 0.62, 6.41], [-12.13, 2.83, 6.39], [-7.1, -1.54, 6.42], [-8.38, 0.64, 6.42], [-8.34, 2.09, 8.48], [-9.57, 4.28, 8.44], [-4.61, -0.11, 8.45], [-5.82, 2.1, 8.49], [-7.04, 4.31, 8.43], [-2.09, -0.1, 8.42], [-3.31, 2.06, 8.49], [-4.53, 4.27, 8.48], [-14.54, 4.31, 8.46], [-9.63, -0.14, 8.49], [-10.84, 2.03, 8.46], [-12.02, 4.27, 8.42], [-7.11, -0.1, 8.51], [-7.19, 5.85, 10.51], [-12.08, 1.35, 10.58], [-9.44, 1.22, 10.56], [-5.89, -0.98, 10.55], [-10.56, 3.27, 10.53], [-3.46, -0.95, 10.46], [-7.0, 1.36, 10.58], [-4.61, 1.28, 10.57], [-8.18, 3.64, 10.46], [-2.13, 1.32, 10.58], [-5.76, 3.61, 10.57], [-8.35, -0.89, 10.59], [8.04, 2.87, 0.17], [-2.1, 2.9, 0.23], [-3.37, 5.12, 0.24], [1.7, 0.72, 0.18], [0.41, 2.87, 0.18], [-0.86, 5.08, 0.2], [-2.07, 7.28, 0.19], [2.98, 2.88, 0.22], [1.66, 5.03, 0.24], [0.44, 7.23, 0.19], [5.54, 2.87, 0.23], [4.22, 5.07, 0.28], [2.95, 7.25, 0.22], [-5.86, 6.51, 2.26], [-0.82, 2.12, 2.27], [-2.09, 4.33, 2.28], [-3.34, 6.54, 2.27], [1.71, 2.14, 2.27], [0.43, 4.31, 2.27], [-0.82, 6.51, 2.26], [4.25, 2.14, 2.28], [2.97, 4.32, 2.3], [1.71, 6.5, 2.27], [6.79, 2.12, 2.26], [5.51, 4.32, 2.29], [4.24, 6.52, 2.3], [-2.06, 5.77, 4.33], [3.0, 1.4, 4.34], [1.72, 3.58, 4.34], [0.46, 5.76, 4.32], [5.54, 1.39, 4.32], [4.26, 3.58, 4.35], [2.99, 5.77, 4.34], [1.74, 7.96, 4.33], [6.8, 3.57, 4.33], [-3.32, 3.57, 4.35], [-4.58, 5.77, 4.34], [0.47, 1.38, 4.35], [-0.8, 3.56, 4.34], [-0.78, 5.0, 6.38], [-2.06, 7.21, 6.38], [2.99, 2.85, 6.41], [1.73, 5.03, 6.4], [0.48, 7.21, 6.37], [5.54, 2.84, 6.38], [4.26, 5.03, 6.41], [3.02, 7.22, 6.4], [8.07, 2.81, 6.41], [-2.04, 2.8, 6.41], [-3.3, 5.01, 6.4], [1.78, 0.66, 6.41], [0.48, 2.82, 6.42], [0.5, 4.27, 8.46], [-0.78, 6.45, 8.39], [4.25, 2.13, 8.42], [2.99, 4.31, 8.48], [1.77, 6.51, 8.43], [6.76, 2.08, 8.47], [5.51, 4.27, 8.47], [4.3, 6.46, 8.48], [-5.82, 6.46, 8.49], [-0.76, 2.06, 8.51], [-2.02, 4.22, 8.45], [-3.29, 6.44, 8.46], [1.8, 2.08, 8.57], [1.66, 8.03, 10.5], [-3.25, 3.48, 10.59], [-0.67, 3.53, 10.55], [-4.55, 5.69, 10.56], [2.47, -0.08, 10.67], [-1.95, 5.6, 10.47], [5.06, 1.25, 10.5], [1.79, 3.6, 10.57], [4.17, 3.55, 10.55], [0.55, 5.82, 10.43], [6.65, 3.48, 10.55], [3.02, 5.83, 10.56], [0.53, 1.43, 10.64], [1.72, 9.44, 0.18], [-8.42, 9.47, 0.22], [-9.7, 11.69, 0.24], [-4.62, 7.28, 0.18], [-5.91, 9.44, 0.18], [-7.18, 11.65, 0.19], [-8.4, 13.85, 0.19], [-3.34, 9.45, 0.22], [-4.66, 11.6, 0.23], [-5.88, 13.8, 0.19], [-0.78, 9.44, 0.23], [-2.09, 11.64, 0.28], [-3.37, 13.82, 0.22], [-12.18, 13.09, 2.26], [-7.14, 8.69, 2.26], [-8.41, 10.9, 2.27], [-9.66, 13.11, 2.27], [-4.62, 8.71, 2.26], [-5.89, 10.88, 2.26], [-7.14, 13.08, 2.26], [-2.07, 8.71, 2.27], [-3.35, 10.89, 2.29], [-4.61, 13.07, 2.27], [0.47, 8.69, 2.27], [-0.81, 10.89, 2.3], [-2.08, 13.09, 2.3], [-8.39, 12.34, 4.33], [-3.33, 7.96, 4.33], [-4.61, 10.14, 4.33], [-5.86, 12.33, 4.32], [-0.8, 7.96, 4.32], [-2.07, 10.15, 4.35], [-3.33, 12.34, 4.34], [-4.58, 14.52, 4.33], [0.47, 10.14, 4.34], [-9.65, 10.14, 4.35], [-10.91, 12.35, 4.34], [-5.85, 7.95, 4.33], [-7.13, 10.13, 4.32], [-7.11, 11.57, 6.37], [-8.38, 13.78, 6.38], [-3.34, 9.41, 6.4], [-4.59, 11.58, 6.37], [-5.84, 13.78, 6.37], [-0.8, 9.4, 6.39], [-2.06, 11.6, 6.41], [-3.28, 13.79, 6.4], [1.74, 9.39, 6.4], [-8.38, 9.38, 6.4], [-9.63, 11.59, 6.4], [-4.57, 7.21, 6.41], [-5.86, 9.37, 6.4], [-5.83, 10.81, 8.42], [-7.1, 13.0, 8.4], [-2.1, 8.66, 8.44], [-3.31, 10.87, 8.47], [-4.53, 13.02, 8.35], [0.45, 8.66, 8.43], [-0.8, 10.84, 8.48], [-1.95, 13.06, 8.48], [-12.14, 13.03, 8.48], [-7.12, 8.61, 8.5], [-8.36, 10.79, 8.45], [-9.61, 13.01, 8.47], [-4.59, 8.65, 8.49], [-9.59, 10.05, 10.59], [-6.99, 10.04, 10.54], [-10.86, 12.24, 10.56], [-3.35, 7.79, 10.54], [-8.26, 12.14, 10.48], [-0.9, 7.87, 10.42], [-4.5, 10.11, 10.55], [-2.09, 10.06, 10.56], [-5.75, 12.26, 10.39], [0.39, 10.11, 10.54], [-3.14, 12.31, 10.54], [-5.85, 7.91, 10.59], [-15.68, 3.49, 10.47]]}, "run_times": ["search for forms and paths on the learned potential PET-MAD, 8 runs (107 to 417 atoms): 2 to 2,142 s each on 8 vCPUs (AMD EPYC, Intel Xeon).", "search for forms and paths on the learned potential PET-MAD, 2 runs (416 to 418 atoms): 6,743 to 8,789 s each on 60 vCPUs (Intel Xeon).", "r²SCAN relaxations of forms, paths and saddles in the DFT code, 56 runs (416 to 418 atoms): 270 to 8,173 s each on 32 vCPUs (AMD EPYC, Intel Xeon, Intel Xeon 6975P-C).", "search for forms and paths on the learned potential PET-MAD, 17 runs (416 to 418 atoms): 4 to 2,379 s each on 32 vCPUs (AMD EPYC, Intel Xeon).", "r²SCAN single point, with a search for lower electronic states, in the DFT code, 18 runs (107 to 418 atoms): 32 to 321 s each on one H100.", "PBEsol stresses of the perfect crystal, for its lattice, in the DFT code (1 atoms): 4 s on 16 vCPUs (AMD EPYC).", "PBEsol single point, with a search for lower electronic states, in the DFT code, 8 runs (416 to 418 atoms): 65 to 92 s each on one H100.", "RPBE stresses of the perfect crystal, for its lattice, in the DFT code (1 atoms): 5 s on 16 vCPUs (AMD EPYC).", "RPBE single point, with a search for lower electronic states, in the DFT code, 8 runs (416 to 418 atoms): 88 to 105 s each on one H100.", "r²SCAN relaxations of forms, paths and saddles in the DFT code, 5 runs (107 to 108 atoms): 131 to 845 s each on 8 vCPUs (AMD EPYC, Intel Xeon).", "PBEsol single point, with a search for lower electronic states, in the DFT code, 4 runs (107 to 108 atoms): 364 to 733 s each on 8 vCPUs (AMD EPYC, Intel Xeon).", "RPBE single point, with a search for lower electronic states, in the DFT code, 4 runs (107 to 108 atoms): 389 to 1,819 s each on 8 vCPUs (AMD EPYC, AMD EPYC 9755, Intel Xeon).", "r²SCAN single point, with a search for lower electronic states, in the DFT code (108 atoms): 371 s on 16 vCPUs (AMD EPYC)."]}